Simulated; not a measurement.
{"formula": "CaLa6Se8", "space_group": "Fm-3m", "property": "Bader charges", "method": {"name": "r²SCAN+rVV10, with Bader's analysis of the density", "program": "our DFT code", "known_error": "In our tests on over 100 crystals, our DFT code's and VASP's mean charges of an element differed by 0.01 e in the median, and by about 0.3 e at most, in perchlorates, where our DFT code's match a calculation with all the electrons."}, "notes": ["Sites are numbered by element in the order of the structure's list, and are given only where an element's atoms differ by 0.05 e or more.", "A Bader charge is not an oxidation state: in a salt it's usually smaller, and in an alloy it also counts how the atoms share the space.", "Our own script averages the atoms' charges, and gives any maximum of the density on a bond between two like atoms of a non-metal or metalloid to those atoms.", "Electrons between the atoms, as in an electride, count as an atom's unless the density has a maximum there."], "values": {"mean_charges_e": {"Ca": 1.47, "La": 1.65, "Se": -1.42}, "charges_of_unlike_sites_e": {"Se1": -1.52, "Se2": -1.39}, "mean_basin_volumes_Å3": {"Ca": 13.7, "La": 23.2, "Se": 36.1}}, "structure": {"cell": {"a": 12.104}, "sites": [["Ca", "4a", 0, 0, 0], ["La", "24d", 0, 0.25, 0.25], ["Se", "8c", 0.25, 0.25, 0.25], ["Se", "24e", 0.2452, 0, 0]], "relaxed_in": "r²SCAN+rVV10", "starting_structure": "a guess, made by putting other elements into a known structure and scaling its cell"}, "ground_state": {"method": "r²SCAN+rVV10", "program": "our DFT code", "energy_above_hull_meV_per_atom": 21, "magnetic_order": "none"}, "run_times": {"this_property": ["Our DFT code, r²SCAN+rVV10 single point with Bader charges (15 atoms, 6×6×6 k-mesh): 46 s on 4 vCPUs (Intel Xeon)."]}}